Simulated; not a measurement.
{"property": "nucleation of a metal on a surface: a small cluster, flat against heaped", "metal": "Au", "atoms": 4, "substrate": "bare GaN(10-10)", "series": ["Au clusters on bare GaN(10-10), by the number of atoms", "Clusters of 4 atoms on bare GaN(10-10), by the metal", "Clusters of 4 Au atoms, by the substrate"], "slab": "The slab was cut from the bulk crystal, with 4 bilayers and a bare, relaxed back. The lowest 2 are held. Its cell has 96 atoms.", "method": "Plane-wave PAW DFT, with a dipole correction, a 2×2 k-mesh and 0.03 eV of Gaussian smearing, from which the energies are extrapolated to none. r²SCAN+rVV10 (cutoff 510 eV) chose the structures. PBEsol (510 eV) and rev-vdW-DF2 (510 eV) relaxed those again wherever they give a value, with no wider search. All are on r²SCAN+rVV10's lattice. HSE06+D3(BJ) (510 eV) gives single points on r²SCAN+rVV10's structures. In the DFT code each final energy had a search for lower electronic states with collinear spins, which doesn't try every magnetic order. There is no spin–orbit, zero-point or thermal term, and no vibrations were calculated. The free atom is in each method's lowest state, which needn't be the real atom's.", "search": "The learned potentials PET-MAD-S v1.6.0 and PET-OMat-S v1.0.0 (with D3) and a third one relaxed 450 random, grown and altered starts, and any that split or came within 4.3 Å of its periodic image was dropped. r²SCAN+rVV10 at 450 eV on a 1×1 k-mesh shifted off Γ began to relax 20 of their low structures, and went on with 3, of which 3 had the full settings. A potential also chose some of the relaxations' steps, but every structure here ends on DFT's own forces (at most 0.06 eV/Å, or 0.08 in the other relaxed methods).", "definitions": "A cluster is heaped if an atom sits on top of others, or stands over 1.2 Å above one and clearly further from the slab, so an upright one counts. Any other is called flat, and can be tilted, puckered or even three-dimensional. Either may be a saddle. One under which a bond of the slab has parted counts apart, as reacted. Reactions, alloying and defects weren't searched for. But for their difference, the energies are of the lower of flat and heaped, and a positive binding is a gain.", "known_errors": "This method missed our own marks against measurements. In r²SCAN+rVV10, dimers' binding on metals had a median error of 47% (0.09 eV; always guessing the measured median gives 34%), too strong in 6 of 14, with the right sign in 10 of 11 changes over 0.1 eV. Lone atoms' binding, nearly all on metals, had a median error of 26% (0.53 eV; always guessing the measured median gives 15%), too strong in 21 of 26, with the right sign in 48 of 62 changes over 0.1 eV. Whether the flat cluster of six is the lower gave the observed wetting in 50 of 59 pairs, and wrongly said 'wets' in 9 and 'does not wet' in 0, while guessing that metals alone are wetted gets 50. No nitride, silica or passivated face was among these. A search of twice the effort from another seed, on 25 random pairs of this sort, ended over 0.1 eV lower for 8 of 129 structures and as much higher for 1 (by at most 1.2 eV, or 11% of that one's binding against free atoms). It found 6 forms that the first hadn't, and missed 3. With a denser mesh (and a metal one layer thicker) or a wider sheet, the binding per atom of 12 clusters of four against free atoms moved by at most 0.09 eV (2%). Heaped less flat moved by at most 0.11 eV (10% of its mean size), but for one case whose new search missed the lowest heap, by 2.0 eV.", "doubts": ["Some of these results are doubtful; see the notes after them."], "energies_eV": {"heaped less flat, for the whole cluster (positive if flat is lower)": {"r²SCAN+rVV10": 0.03, "PBEsol": -0.07, "rev-vdW-DF2": -0.08, "HSE06+D3(BJ)": 0.01}, "binding per atom, against lone adatoms": {"r²SCAN+rVV10": 0.74, "PBEsol": 0.86, "rev-vdW-DF2": 0.75, "HSE06+D3(BJ)": 0.76}, "binding of the last atom, against a lone adatom": {"r²SCAN+rVV10": 1.06, "PBEsol": 1.38, "rev-vdW-DF2": 1.15}, "energy per atom over the bulk metal": {"r²SCAN+rVV10": 0.79, "PBEsol": 0.76, "rev-vdW-DF2": 0.62}, "binding per atom, against free atoms": {"r²SCAN+rVV10": 3.03, "PBEsol": 2.97, "rev-vdW-DF2": 2.75, "HSE06+D3(BJ)": 2.76}, "binding against two clusters, of 2 and 2 atoms": {"r²SCAN+rVV10": 0.54, "PBEsol": 0.6, "rev-vdW-DF2": 0.51, "HSE06+D3(BJ)": 0.51}}, "agreement_on_the_sign": {"heaped less flat, for the whole cluster (positive if flat is lower)": "too close to tell, as a value is within 0.05 eV of zero", "binding per atom, against lone adatoms": "all 4 methods agree"}, "structures_in_r²SCAN+rVV10": {"surface_cell_ang": [[10.85, 0.0], [-4.94, 9.09]], "flat": {"shape": "planar", "raised_atoms": 0, "distances_between_neighbours_ang": [2.57, 2.6, 2.66, 3.02], "each_atom's_nearest_in_the_slab_ang": ["Ga 2.52", "Ga 2.58, N 2.79", "N 2.26", "N 2.14"], "heights_over_the_clean_slab's_highest_atom_but_H_ang": [2.3, 2.27, 1.64, 1.66], "largest_move_of_a_slab_atom_but_H_ang": 0.26, "bader_charge_e": -0.27, "atoms'_Hirshfeld_moments_muB": [0.0, 0.0, 0.0, 0.0], "moment_of_the_cell_muB": 0.0, "highest_filled_and_lowest_empty_level_on_the_mesh_from_the_vacuum_eV": [-5.45, -3.92], "binding_within_the_cluster_lifted_off_and_frozen_eV": 6.36, "binding_of_that_frozen_cluster_to_the_slab_eV": 5.76, "distance_to_its_periodic_image_ang": 5.7, "atoms_from_its_middle_ang": ["Au 0.51 0.51 0.34", "Au -2.15 0.62 0.30", "Au 2.99 0.65 -0.33", "Au -1.36 -1.78 -0.31"], "nearest_slab_atoms_ang": ["N -1.16 -3.18 -1.92", "N 4.39 -0.14 -1.93", "Ga 0.05 1.24 -2.03", "Ga -2.71 -0.28 -2.05", "Ga 2.78 2.68 -2.00", "Ga 2.68 -0.36 -2.87", "N -3.63 1.35 -1.95", "Ga -0.05 -1.85 -2.86", "N 1.76 1.34 -2.95", "N -0.99 -0.16 -2.92", "N 1.64 -1.71 -2.04", "Ga -2.91 -3.44 -2.75"]}, "heaped": {"shape": "planar", "raised_atoms": 1, "distances_between_neighbours_ang": [2.54, 2.58, 2.71, 2.75], "each_atom's_nearest_in_the_slab_ang": ["N 4.44", "N 2.07", "Ga 2.71", "N 2.16"], "heights_over_the_clean_slab's_highest_atom_but_H_ang": [4.22, 1.68, 2.81, 1.67], "largest_move_of_a_slab_atom_but_H_ang": 0.37, "bader_charge_e": -0.28, "atoms'_Hirshfeld_moments_muB": [0.0, 0.0, 0.0, 0.0], "moment_of_the_cell_muB": 0.0, "highest_filled_and_lowest_empty_level_on_the_mesh_from_the_vacuum_eV": [-5.87, -4.23], "binding_within_the_cluster_lifted_off_and_frozen_eV": 6.6, "binding_of_that_frozen_cluster_to_the_slab_eV": 5.49, "distance_to_its_periodic_image_ang": 5.5, "atoms_from_its_middle_ang": ["Au -0.80 1.48 1.62", "Au -0.90 1.66 -0.91", "Au 0.30 -0.55 0.21", "Au 1.40 -2.59 -0.93"], "nearest_slab_atoms_ang": ["N -0.45 0.82 -2.75", "N 2.10 -3.87 -2.51", "Ga 0.47 -0.87 -2.48", "Ga -1.93 3.55 -2.56", "Ga 3.15 -2.48 -3.39", "Ga 0.36 -3.99 -3.39", "Ga 0.72 2.12 -3.50", "Ga -2.18 0.54 -3.50", "N 2.17 -0.77 -3.47", "N -0.55 -2.24 -3.47"]}}, "states_in_HSE06+D3(BJ)": {"flat": {"moment_of_the_cell_muB": 0.0, "highest_filled_and_lowest_empty_level_on_the_mesh_from_the_vacuum_eV": [-5.57, -3.47]}, "heaped": {"moment_of_the_cell_muB": 0.0, "highest_filled_and_lowest_empty_level_on_the_mesh_from_the_vacuum_eV": [-6.15, -3.86]}, "clean slab": {"band_edges_from_the_vacuum_on_a_2x2_mesh_through_Gamma_eV": [-6.27, -3.46]}, "D3's_part_of_heaped_less_flat_which_can_jump_with_coordination_eV": 0.34}, "lone_adatom": {"binding_against_the_free_atom_eV": {"r²SCAN+rVV10": 2.3, "PBEsol": 2.11, "rev-vdW-DF2": 2.0, "HSE06+D3(BJ)": 2.0}, "in_r²SCAN+rVV10": {"each_atom's_nearest_in_the_slab_ang": ["N 2.20, Ga 2.51"], "heights_over_the_clean_slab's_highest_atom_but_H_ang": [1.69], "largest_move_of_a_slab_atom_but_H_ang": 0.28, "bader_charge_e": -0.12, "atoms'_Hirshfeld_moments_muB": [0.5], "moment_of_the_cell_muB": 1.0, "highest_filled_and_lowest_empty_level_on_the_mesh_from_the_vacuum_eV": [-5.32, -4.31]}}, "free_atom's_unpaired_electrons": {"r²SCAN+rVV10": 1.0, "PBEsol": 1.0, "rev-vdW-DF2": 1.0, "HSE06+D3(BJ)": 1.0}, "bulk_metal_cohesive_energy_eV": {"r²SCAN+rVV10": 3.82, "PBEsol": 3.73, "rev-vdW-DF2": 3.37}, "clean_slab_in_r²SCAN+rVV10": {"band_edges_from_the_vacuum_on_a_2x2_mesh_through_Gamma_eV": [-5.87, -3.91]}, "other_runs": "Those of the lone adatom, the clean slab and the other references are in this pair's record of two atoms, and each smaller cluster's in its own.", "notes_on_the_results": {"doubts": ["With 4 Au a learned potential gave a lower structure that came too near its periodic image, such as an endless chain, so a larger cell may hold a lower and longer shape."]}, "run_times": ["relaxations with a learned potential, and not DFT, 5 runs (100 atoms): 1 to 22 s each on one shared H100.", "search for a cluster's structures on the learned potential PET-MAD-S v1.6.0 (100 atoms): 446 s on 8 vCPUs (Intel Xeon).", "search for a cluster's structures on the learned potential PET-OMat-S v1.0.0 (100 atoms): 333 s on 8 vCPUs (Intel Xeon).", "r²SCAN+rVV10 points of a first look at a cluster, in the DFT code, 11 runs (100 atoms): 108 to 319 s each on 8 vCPUs (AMD EPYC, Intel Xeon).", "r²SCAN+rVV10 points of a first look at a cluster (first steps chosen on PET-OMat-S v1.0.0, corrected to them), in the DFT code, 5 runs (100 atoms): 124 to 322 s each on 8 vCPUs (AMD EPYC, Intel Xeon).", "r²SCAN+rVV10 points of a first look at a cluster (first steps chosen on PET-MAD-S v1.6.0, corrected to them), in the DFT code, 4 runs (100 atoms): 96 to 300 s each on 8 vCPUs (AMD EPYC, Intel Xeon).", "r²SCAN+rVV10 points that relax a cluster (first steps chosen on PET-OMat-S v1.0.0, corrected to them), in the DFT code (100 atoms): 50 s on 8 vCPUs (AMD EPYC).", "r²SCAN+rVV10 points that relax a cluster, with the search for lower states (first steps chosen on PET-OMat-S v1.0.0, corrected to them), in the DFT code, 2 runs (100 atoms): 170 to 306 s each on 16 vCPUs (AMD EPYC).", "r²SCAN+rVV10 points that relax a cluster, with the search for lower states (first steps chosen on PET-MAD-S v1.6.0, corrected to them), in the DFT code (100 atoms): 195 s on 16 vCPUs (AMD EPYC).", "PBEsol points that relax a cluster, with the search for lower states (first steps chosen on PET-OMat-S v1.0.0, corrected to them), in the DFT code (100 atoms): 251 s on 16 vCPUs (AMD EPYC 9755).", "rev-vdW-DF2 points that relax a cluster, with the search for lower states (first steps chosen on PET-OMat-S v1.0.0, corrected to them), in the DFT code (100 atoms): 512 s on 16 vCPUs (Intel Xeon).", "HSE06+D3(BJ) single point of a cluster on its slab, with the search for lower states, in the DFT code, 2 runs (100 atoms): 2,625 to 2,792 s each on 32 vCPUs (AMD EPYC 9755, Intel Xeon).", "r²SCAN+rVV10 single points of a cluster lifted off its slab, with the search for lower states, in the DFT code, 2 runs (4 atoms): 96 to 101 s each on 8 vCPUs (AMD EPYC 9755).", "PBEsol points that relax a cluster, with the search for lower states (first steps chosen on PET-MAD-S v1.6.0, corrected to them), in the DFT code (100 atoms): 104 s on 16 vCPUs (AMD EPYC).", "rev-vdW-DF2 points that relax a cluster, with the search for lower states (first steps chosen on PET-MAD-S v1.6.0, corrected to them), in the DFT code (100 atoms): 136 s on 16 vCPUs (AMD EPYC)."]}